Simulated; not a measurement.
{"formula": "As10Te3", "space_group": "R-3m", "property": "Bader charges", "method": {"name": "r²SCAN+rVV10, with Bader's analysis of the density", "program": "our DFT code", "known_error": "In our tests on over 100 crystals, our DFT code's and VASP's mean charges of an element differed by 0.01 e in the median, and by about 0.3 e at most, in perchlorates, where our DFT code's match a calculation with all the electrons."}, "notes": ["Sites are numbered by element in the order of the structure's list, and are given only where an element's atoms differ by 0.05 e or more.", "A Bader charge is not an oxidation state: in a salt it's usually smaller, and in an alloy it also counts how the atoms share the space.", "Our own script averages the atoms' charges, and gives any maximum of the density on a bond between two like atoms of a non-metal or metalloid to those atoms.", "Electrons between the atoms, as in an electride, count as an atom's unless the density has a maximum there.", "The values leave out spin–orbit coupling."], "structure": {"cell": {"a": 3.863, "c": 72.731}, "sites": [["As", "6c", 0, 0, 0.0876], ["As", "6c", 0, 0, 0.1517], ["As", "6c", 0, 0, 0.2285], ["As", "6c", 0, 0, 0.3069], ["As", "6c", 0, 0, 0.468], ["Te", "3a", 0, 0, 0], ["Te", "6c", 0, 0, 0.3825]], "relaxed_in": "r²SCAN+rVV10", "starting_structure": "a guess, made by putting other elements into another crystal's structure, and relaxing or resizing it with learned potentials"}, "values": {"mean_charges_e": {"As": 0.03, "Te": -0.1}, "charges_of_unlike_sites_e": {"As1": -0.03, "As2": 0.0, "As3": 0.01, "As4": 0.17, "As5": 0.0, "Te1": -0.19, "Te2": -0.05}, "mean_basin_volumes_Å3": {"As": 22.2, "Te": 30.5}}, "ground_state": {"method": "r²SCAN+rVV10", "program": "our DFT code", "energy_above_hull_meV_per_atom": 42, "magnetic_order": "none"}, "run_times": {"this_property": ["Our DFT code, r²SCAN+rVV10 single point with Bader charges (13 atoms, 361 k-points): 20 s on 16 vCPUs (AMD EPYC)."]}}